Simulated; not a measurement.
{"subject": "Segregation of F to the Σ5 (210)[001] symmetric tilt boundary of W (bcc)", "series": ["Guests at the Σ5 (210)[001] symmetric tilt boundary of W (bcc), in which the guest changes", "F at the grain boundaries of W (bcc), in which the boundary changes", "F at the Σ5 (210)[001] symmetric tilt boundary of bcc metals, in which the host changes"], "method": "Plane-wave PAW r²SCAN, at a cutoff of 570 eV, with no spin–orbit coupling, zero-point energy or entropy. The periodic cell has 146 sites and one guest for every 0.90 nm² of the boundary, 7.1 Å from its images. Its size is fixed, and its second boundary, whose atoms are held, is 13.2 Å away. The learned potential PET-MAD proposed forms at the boundary from 94 starts. r²SCAN relaxed 13 of those forms, mostly the likeliest to be lowest. The perfect crystal, in a cell of 128 sites, was searched likewise. The starts had the guest both on sites and in holes, and an atom that it replaces goes to the perfect crystal. A guest beside a vacancy wasn't tried, and a large one may lie lower there. Relaxations ran to 0.015 eV/Å, looser than the program's default, on 4 k-points with a Gaussian smearing of 0.25 eV. Each energy is a single point on 24 k-points, at a smearing of 0.15 eV, with a search for lower electronic states, extrapolated to no smearing. In those the program solves a few k-points and interpolates to the rest, which isn't its default, and the search's trials take a coarser mesh. The other cells' meshes are about as dense. The other methods are such single points on r²SCAN's lowest structures, scaled to their own volume of W: PBEsol (510 eV, lengths × 0.9952) and RPBE (510 eV, lengths × 1.0091). Neighbours are an element's atoms up to 1.25 times as far as its nearest. A segregation energy is a form's energy less that of the guest's lowest form in the perfect crystal, so a negative one means that the boundary binds it. Whether the guest would dissolve or precipitate isn't tested.", "known_errors": "In our tests on 14 cases in metals, twice the area moved the lowest segregation energy by 0.04 eV on average (6% of the mean size, and at most 0.20 eV), and the change in the work of separation by 0.05 eV on average (5% of the mean size, and at most 0.39 eV). Harder searches on other potentials found a form over 0.05 eV lower, in the bulk or at the boundary, in none of 40 random cases, and on the faces in 1 of 40.", "lab_check": "This sort missed its lab check, of segregation energies in metals. Differences between guests' enthalpies in one metal were off by 0.43 eV, or 139% of their measured size. The median of three of our higher-energy boundaries stood for a polycrystal. Ours is the lowest site's energy at 0 K, while a measurement is made hot, and averages over many sites.", "clean_boundary": {"method": "r²SCAN", "crystal": "bcc", "sigma": 5, "disorientation_deg": 36.87, "energy_J_m2": 2.856, "excess_volume_A": 0.3, "work_of_separation_J_m2": 5.21, "roomiest_hole_radius_A": 2.09, "roomiest_hole_radius_in_the_bulk_A": 1.77, "repeat_in_coincidence_cells": 4, "found_by": "A search of 7,752 trials on interatomic potentials, ranked by the learned PET-MAD, varied the grains' slide, the boundary's number of atoms and its repeat, at the crystal's composition. r²SCAN relaxed the lowest candidates, and this is the lowest of those that ended soundly, or the simplest that ties with it. Another form lies within 3% of its energy."}, "in_the_perfect_crystal": [{"form": "in place of W", "r²SCAN": {"site_without_the_guest": {"neighbours": "14 W at a mean 2.92 Å", "Voronoi_volume_A3": 15.9}, "guest_off_that_site_A": 1.06, "guest_to_neighbours_A": {"W": [2.19, 2.34, 2.34, 2.34, 2.34]}, "guest_Voronoi_volume_A3": 14.9, "largest_move_of_the_host_A": 0.08, "guest_Bader_charge_e": -0.79}}, {"form": "interstitial", "r²SCAN": {"nearest_site_of_the_clean_cell_A": 1.77, "guest_to_neighbours_A": {"W": [2.01, 2.01, 2.02, 2.02]}, "guest_Voronoi_volume_A3": 10.8, "largest_move_of_the_host_A": 0.25, "guest_Bader_charge_e": -0.84, "above_the_lowest_eV": 0.59}}], "at_the_boundary": [{"form": "in place of W, 0.4 Å from the plane", "such_places_per_nm2": 1.11, "r²SCAN": {"site_without_the_guest": {"neighbours": "8 W at a mean 2.71 Å", "Voronoi_volume_A3": 16.7}, "guest_off_that_site_A": 0.7, "guest_to_neighbours_A": {"W": [2.19, 2.23, 2.34, 2.38]}, "guest_Voronoi_volume_A3": 15.0, "largest_move_of_the_host_A": 0.54, "guest_Bader_charge_e": -0.82, "segregation_energy_eV": -3.45}}, {"form": "in place of W, 0.4 Å from the plane", "such_places_per_nm2": 2.23, "r²SCAN": {"site_without_the_guest": {"neighbours": "9 W at a mean 2.74 Å", "Voronoi_volume_A3": 16.1}, "guest_off_that_site_A": 1.35, "guest_to_neighbours_A": {"W": [2.2, 2.21, 2.23, 2.71]}, "guest_Voronoi_volume_A3": 15.5, "largest_move_of_the_host_A": 0.89, "guest_Bader_charge_e": -0.81, "segregation_energy_eV": -3.43}}, {"form": "in place of W, 0.4 Å from the plane", "such_places_per_nm2": 2.23, "r²SCAN": {"site_without_the_guest": {"neighbours": "9 W at a mean 2.77 Å", "Voronoi_volume_A3": 16.8}, "guest_off_that_site_A": 0.72, "guest_to_neighbours_A": {"W": [2.19, 2.23, 2.24, 2.68]}, "guest_Voronoi_volume_A3": 15.5, "largest_move_of_the_host_A": 0.62, "guest_Bader_charge_e": -0.81, "segregation_energy_eV": -3.36}}, {"form": "interstitial, 0.5 Å from the plane", "such_places_per_nm2": 2.23, "r²SCAN": {"nearest_site_of_the_clean_cell_A": 1.79, "guest_to_neighbours_A": {"W": [2.19, 2.22, 2.29, 2.29, 2.37]}, "guest_Voronoi_volume_A3": 13.6, "largest_move_of_the_host_A": 0.62, "guest_Bader_charge_e": -0.83, "segregation_energy_eV": -3.24}}, {"form": "interstitial, 0.4 Å from the plane", "such_places_per_nm2": 2.23, "r²SCAN": {"nearest_site_of_the_clean_cell_A": 1.92, "guest_to_neighbours_A": {"W": [2.16, 2.17, 2.18, 2.2]}, "guest_Voronoi_volume_A3": 13.4, "largest_move_of_the_host_A": 0.28, "guest_Bader_charge_e": -0.83, "segregation_energy_eV": -3.23}}, {"form": "interstitial, 0.4 Å from the plane", "such_places_per_nm2": 2.23, "r²SCAN": {"nearest_site_of_the_clean_cell_A": 1.9, "guest_to_neighbours_A": {"W": [2.12, 2.17, 2.18, 2.19]}, "guest_Voronoi_volume_A3": 13.2, "largest_move_of_the_host_A": 0.28, "guest_Bader_charge_e": -0.83, "segregation_energy_eV": -3.13}}, {"form": "in place of W, 1.7 Å from the plane (the tightest site)", "such_places_per_nm2": 2.23, "r²SCAN": {"site_without_the_guest": {"neighbours": "13 W at a mean 2.87 Å", "Voronoi_volume_A3": 15.5}, "guest_off_that_site_A": 1.06, "guest_to_neighbours_A": {"W": [2.15, 2.17, 2.29, 2.29]}, "guest_Voronoi_volume_A3": 15.1, "largest_move_of_the_host_A": 0.3, "guest_Bader_charge_e": -0.8, "segregation_energy_eV": -2.08}}, {"form": "in place of W, 0.8 Å from the plane (the roomiest site)", "such_places_per_nm2": 2.23, "r²SCAN": {"site_without_the_guest": {"neighbours": "15 W at a mean 3.09 Å", "Voronoi_volume_A3": 18.7}, "guest_off_that_site_A": 1.47, "guest_to_neighbours_A": {"W": [2.17, 2.19, 2.39, 2.63]}, "guest_Voronoi_volume_A3": 18.5, "largest_move_of_the_host_A": 0.27, "guest_Bader_charge_e": -0.78, "segregation_energy_eV": -1.59}}], "lowest_form": {"segregation_energy_eV": {"r²SCAN": -3.45, "PBEsol": -3.16, "RPBE": -3.11}, "agreement": "The methods agree on the sign. In r²SCAN, PBEsol and RPBE the boundary binds the guest. They span 0.34 eV, or 10% of the largest."}, "cohesion": {"method": "The cell is parted at the weakest cut that was found for the clean boundary (others may be as weak) by 13 Å of vacuum, with a dipole correction, and relaxed. The change in the work of separation is the guest's energy on the faces less that in its lowest form at the boundary (Rice and Wang's measure), so a positive one strengthens it and a negative one embrittles it. This is ideal brittle parting, with no plasticity, and it matters only as far as the guest gathers there. r²SCAN relaxed 5 of the potential's forms on the faces.", "lab_check": "This sort passed its lab check, of the sign of a guest's effect on cohesion in metals. Most of those measurements are loose, and the size of the change is unchecked.", "with_the_guest_in_its_lowest_form_on_or_just_under_either_face": {"form": "1.9 Å beyond the outermost plane of a face, with one W site left empty on the other face", "r²SCAN": {"site_without_the_guest": {"neighbours": "7 W at a mean 2.82 Å"}, "guest_to_neighbours_A": {"W": [1.87]}, "largest_move_of_the_host_A": 0.16, "guest_Bader_charge_e": -0.68, "change_in_work_function_eV": 0.5, "segregation_energy_eV": -7.31}, "change_in_work_of_separation_eV_per_guest": {"r²SCAN": -3.86, "PBEsol": -3.88, "RPBE": -4.05}, "at_this_coverage": {"r²SCAN": {"J_m2": -0.69, "percent_of_the_clean_work": -13.2}}, "agreement": "The methods agree on the sign. In r²SCAN, PBEsol and RPBE it lowers the work of separation of the boundary. They span 0.19 eV, or 5% of the largest."}, "with_the_guest_left_where_that_cut_finds_it": "the same form"}, "structure": {"about": "The lowest form at the boundary, relaxed in r²SCAN, in Å, from the guest outwards. The boundary is normal to z.", "cell": [[12.676, 0.0, 0.0], [0.0, 7.086, 0.0], [0.0, 0.0, 26.468]], "atoms": "F 0.00 0.00 0.00; W 0.80 -0.35 2.01; W -0.73 1.81 1.09; W 2.18 -0.84 -0.20; W -2.16 -0.68 -0.73; W -0.50 -0.22 -2.84; W 1.08 1.85 -1.97; W -2.44 -0.34 1.90; W 2.51 1.81 1.11; W 0.90 -3.20 0.64; W -0.57 -3.03 -1.49; W -2.12 1.89 -2.00; W -0.72 -2.46 2.69; W -2.22 -3.02 0.61; W 2.72 -0.24 -2.72; W -0.72 0.38 4.03; W 0.87 2.48 3.33; W 2.64 -3.05 -1.49; W -3.87 1.74 0.98; W 1.05 -2.36 -3.51; W 2.43 -2.44 2.69; W 3.96 -0.31 1.96; W -3.68 -0.22 -2.87; W -2.31 2.47 3.27; W 2.45 0.39 4.06; W -2.12 -2.36 -3.55; W -0.54 2.58 -4.18; W 4.92 -0.64 -0.43; W 4.24 1.83 -1.91; W -4.95 -0.62 -0.57; W 1.04 0.45 -4.89; W -3.73 -3.05 -1.49; W 4.07 -3.10 0.63; W 0.87 -1.74 4.79; W -3.91 -2.47 2.67; W -2.11 0.46 -4.92; W 2.63 2.54 -4.15; W -2.31 -1.75 4.76; W -3.90 0.39 4.02; W 4.03 2.49 3.32; W -5.57 -0.32 1.93; W -0.54 -1.68 -5.65; W -5.30 1.85 -1.95; W 4.25 -2.38 -3.53; W 5.67 1.78 1.03; W -3.70 2.57 -4.20; W -5.44 -3.04 0.62; W 0.88 1.10 6.18; W -0.71 3.21 5.45; W 2.63 -1.68 -5.61; W 4.21 0.45 -4.89; W 4.03 -1.74 4.79; W 5.86 -0.24 -2.84; W -2.29 1.09 6.15; W 5.60 -2.45 2.68; W 5.81 -3.04 -1.49; W -5.27 -2.37 -3.55; W 2.46 3.21 5.47; W -5.48 2.48 3.30; W 5.61 0.39 4.05; W -3.70 -1.67 -5.67; W -0.70 -1.02 6.89; W -0.56 1.15 -7.04; W 1.03 3.28 -6.31; W -5.29 0.46 -4.93; W 2.47 -1.01 6.91; W -3.89 3.21 5.44; W -2.13 3.27 -6.34; W -5.48 -1.74 4.77; W 4.05 1.10 6.20; W 2.61 1.15 -7.01; W 5.80 2.56 -4.19; W 1.02 -0.97 -7.75; W -3.87 -1.02 6.88; W -3.72 1.16 -7.07; W -2.14 -0.96 -7.78; W 4.21 3.27 -6.30; W 0.89 -3.15 7.58; W 5.80 -1.68 -5.64; W -5.47 1.10 6.16; W 5.62 3.22 5.46; W -2.28 -3.15 7.54; W -0.68 1.80 8.28; W 4.19 -0.97 -7.74; W -5.30 3.27 -6.33; W 2.48 1.81 8.33; W 5.63 -1.02 6.91; W -0.57 -3.10 -8.44; W 0.90 -0.28 9.05; W 4.06 -3.14 7.60; W 5.79 1.15 -7.03; W -2.27 -0.30 9.01; W -3.86 1.80 8.27; W 2.60 -3.10 -8.40; W 1.00 1.84 -9.15; W -5.31 -0.97 -7.78; W -2.16 1.85 -9.20; W -3.73 -3.10 -8.47; W -5.45 -3.15 7.55; W -0.58 -0.25 -9.92; W 4.07 -0.27 9.08; W -0.69 -2.43 9.68; W 5.64 1.81 8.31; W 4.18 1.84 -9.13; W 2.59 -0.27 -9.88; W 2.49 -2.42 9.70; W -5.44 -0.29 9.03; W -3.74 -0.24 -9.96; W 5.77 -3.10 -8.43; W -3.83 -2.44 9.66; W 0.87 2.53 10.40; W -5.31 1.84 -9.18; W -2.25 2.49 10.28; W 1.02 -2.40 -10.54; W -2.16 -2.40 -10.56; W -0.63 0.43 11.28; W 5.76 -0.26 -9.90; W 5.68 -2.43 9.69; W 4.09 2.56 10.50; W -0.54 2.55 -11.27; W 4.16 -2.42 -10.52; W 2.54 0.51 11.37; W 2.58 2.52 -11.14; W -3.84 0.40 11.24; W -5.41 2.51 10.31; W 0.92 -1.78 11.75; W -2.24 -1.75 11.74; W -5.35 -2.40 -10.56; W 0.96 0.43 -12.15; W -3.76 2.58 -11.37; W -2.21 0.51 -12.24; W 4.13 -1.83 11.77; W 5.65 0.46 11.34; W -0.59 -1.78 -12.62; W 4.17 0.40 -12.10; W 5.74 2.53 -11.18; W 2.56 -1.75 -12.60; W -1.10 2.87 12.66; W -5.37 -1.79 11.74; W -3.80 -1.83 -12.63; W -5.33 0.46 -12.20; W -3.67 2.88 12.48; W 1.43 2.87 12.94; W 5.70 -1.79 -12.61; W 4.00 2.88 13.12; W -6.17 2.77 12.80"}, "run_times": ["relaxations with the learned potential PET-MAD, which propose the guest's sites, 4 runs (128 to 146 atoms): 52 to 508 s each on 16 vCPUs (AMD EPYC, Intel Xeon).", "r²SCAN relaxation, 4 runs (128 to 129 atoms): 159 to 517 s each on 8 vCPUs (AMD EPYC).", "r²SCAN single point, with a search for lower electronic states, in the DFT code (128 atoms): 39 s on one H200.", "r²SCAN single point, with a search for lower electronic states, in the DFT code, 3 runs (128 to 146 atoms): 396 to 1,268 s each on 16 vCPUs (AMD EPYC, Intel Xeon).", "PBEsol stresses of the perfect crystal, for its lattice, in the DFT code (1 atoms): 4 s on 16 vCPUs (AMD EPYC).", "PBEsol single point, with a search for lower electronic states, in the DFT code, 2 runs (128 atoms): 17 to 18 s each on one H200.", "RPBE stresses of the perfect crystal, for its lattice, in the DFT code (1 atoms): 5 s on 16 vCPUs (AMD EPYC).", "RPBE single point, with a search for lower electronic states, in the DFT code, 2 runs (128 atoms): 18 s each on one H200.", "r²SCAN relaxation, 19 runs (146 to 147 atoms): 288 to 867 s each on 16 vCPUs (AMD EPYC, Intel Xeon).", "r²SCAN relaxation, 11 runs (146 to 147 atoms): 18 to 32 s each on one H100.", "r²SCAN single point, with a search for lower electronic states, in the DFT code, 10 runs (146 to 147 atoms): 53 to 107 s each on one H100.", "PBEsol single point, with a search for lower electronic states, in the DFT code, 4 runs (146 atoms): 25 to 42 s each on one H100.", "RPBE single point, with a search for lower electronic states, in the DFT code, 4 runs (146 atoms): 24 to 37 s each on one H100."]}